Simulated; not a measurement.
{"formula": "Fr2SiF6", "space_group": "Fm-3m", "property": "effective masses", "method": {"name": "r²SCAN without spin–orbit coupling or phonons, as the bare bands' conductivity masses, averaged over each edge's carriers at 300 K", "program": "The DFT code and BoltzTraP2 26.3.1"}, "notes": ["The distance to the next band is the least at one k-point, among the states within 0.1 eV of the edge.", "Spin–orbit coupling on its heavy atoms can change the masses markedly.", "Values are capped at 50 mₑ. A heavier mass is only rough, and the interpolation's noise can make it far too light.", "Coordinates of k are in the reciprocal axes of the conventional cell.", "The remaining notes are on the crystal's structure and ground state.", "Nearly all the compounds of Fr from which the hull is built are copies of like elements' compounds, so a missing competing phase is likelier than usual.", "The gap of a halide in r²SCAN is typically 25 to 35% too narrow, by our tests."], "caution": "Some of these results are doubtful; see the notes after them.", "structure": {"cell": {"a": 9.085}, "sites": [["Fr", "8c", 0.25, 0.25, 0.25], ["Si", "4a", 0, 0, 0], ["F", "24e", 0.1871, 0, 0]], "relaxed_in": "r²SCAN", "starting_structure": "a guess, made by putting other elements into another crystal's structure, with its cell estimated from like compounds, by learned potentials and a fit to DFT's volumes"}, "values": {"electron_mass_mₑ": 0.47, "electron_density_of_states_mass_mₑ": 0.46, "effective_density_of_conduction_states_at_300_K_per_cm3": 7.9e+18, "conduction_bottom_at": "Γ", "distance_to_the_next_conduction_band_eV": 1.94, "hole_mass_mₑ": "over 50", "hole_density_of_states_mass_mₑ": "over 50", "valence_top_at": "near k = (0.48, 0.48, 0)", "distance_to_the_next_valence_band_eV": 0.0}, "ground_state": {"method": "r²SCAN", "program": "dft", "energy_above_hull_meV_per_atom": 0, "magnetic_order": "none"}, "notes_on_the_results": {"notes": ["The valence band comes within 0.02 eV of its top at Γ too.", "Holes, whose edge lies at a point near k = (0.48, 0.48, 0): 490 mₑ in all directions. Their band comes within 0.02 eV of that edge at Γ, where the gap counts as direct. Their density-of-states mass, with all bands and valleys, is 90 mₑ. At the edge's own wavevector, the next band lies 0.01 eV lower. Among the states within 0.1 eV of the edge, that vertical distance falls to zero.", "HSE06 puts the valence top near k = (0.67, 0.67, 0), so the holes' masses may differ from these.", "A check of the slopes at some points suggests that the interpolation makes the holes about 8% too heavy."], "on_the_method": {"known_error": "We have no test on bands as narrow as its holes', whose masses depend strongly on the functional, and whose real carriers often hop as small polarons, while in our tests the electrons' masses of 12 semiconductors were 8% off HSE06's."}}, "run_times": {"this_property": ["r²SCAN single point with band energies, 4 runs (9 atoms, 4×4×4 k-mesh): from 8 s (bands at 24 k-points) to 12 s (bands at 20 k-points) on 4 vCPUs (Intel Xeon), summing to 40 s.", "r²SCAN single point with band energies, 2 runs (9 atoms, 4×4×4 k-mesh, bands at 320 k-points): 15 to 16 s each on 16 vCPUs (Intel Xeon).", "BoltzTraP2, band interpolation and Boltzmann transport (9 atoms, 6 bands, 58 irreducible k-points): 5 s on 4 vCPUs (AMD EPYC).", "Together these used 11 vCPU-minutes."]}}